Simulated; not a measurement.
{"reaction": "Ni(acac)2 + CH3CH(CH3)OH → Ni(CH3CH(CH3)O)(acac) + Hacac", "what": "Protolysis in the gas: the CH3CH(CH3)O of CH3CH(CH3)OH takes the place of acac on Ni, and that leaves with its H.", "abbreviations": {"Hacac": "acetylacetone (enol), C5H8O2", "acac": "acetylacetonate, C5H7O2", "CH3CH(CH3)O": "isopropoxide"}, "about": "One reaction of two uncharged molecules in the gas. The first is a precursor for atomic layer or chemical vapour deposition, a fragment of one or the product of its earlier exchanges, and the other a co-reactant, etchant, by-product or radical that it may meet. Such reactions run where doses overlap, and are only analogues of those on a surface. The reaction was listed by rule, so the same pair may react faster in another way, and its molecules may never have been made. Each is taken as a monomer, though some, such as BH3 and many of Al's, dimerise. Formulas show which atoms are joined, and no multiple bonds.", "method": {"program": "PySCF 2.15.1, in Gaussian basis sets with density fitting. Elements beyond Kr have scalar-relativistic core potentials, and lighter ones no relativity.", "search": "The learned potential OrbMol-v2 searched each molecule's shapes, conformers and spins. It sought the path from random guesses with the bonds half made, and by drawing the free molecules together, and followed each saddle down on both sides. Isomers of one complex are taken to interconvert freely.", "structures": "The lowest few forms of each molecule and the lowest path's saddles were relaxed in ωB97X-D3(BJ), in def2-TZVP with def2-SVP on C and H. So were that path's intermediates, and the reactants' complex and the deepest one where the potential binds them by over 34 kJ/mol, in one whole spin. That functional also gave the harmonic vibrations (by finite differences), the dipoles, the Mayer bond orders and the Hirshfeld charges, whose free atoms are spherical, spin-restricted Hartree–Fock ones. A structure that is marked as repeated is ωB97X-V's instead, as are its vibrations.", "energies": "Single points on those structures in def2-TZVPD, with no counterpoise correction. ωB97M-V is the main method, and each molecule has the spin that is lowest in it. Open shells are unrestricted, and so is a singlet saddle, pair's complex or molecule with a partly filled d shell, where ωB97X-D3(BJ) finds that lower. Those states were tested for stability only in that functional, from which the others start. The d⁰ molecules of Cr, Ru and Os were tested too, unless a doubt says otherwise, but are taken as open shells only where all four functionals prefer that by 8 kJ/mol or more, since exact exchange favours it. Other singlet molecules are restricted and untested. r²SCAN has no exact exchange, and usually puts barriers too low. Spin–orbit coupling is left out, but for the levels of free O, OH and halogen atoms, which are from separate first-order PBE0 runs in our DFT code.", "thermal_terms": "Ideal gases at 1 bar, of rigid rotors with unscaled harmonic vibrations, each in one conformer. The entropy of modes under about 100 cm⁻¹ is damped by Grimme's formula. All the methods share these terms.", "rates": "Transition-state theory from the free reactants over each saddle, with Eckart's tunnelling. That is in series with their meeting, as hard spheres 5 Å across, and with the products' parting, by detailed balance with such a meeting (or for a single product, with its falling apart at kT/h). They're forward rates, in the limit of high pressure, with any complex in a steady state. An error of 10 kJ/mol changes one eightfold at 300 °C. The shared entropies' error can be tenfold too, and isn't in the spread."}, "known_errors": ["Against measurements on small molecules, ωB97M-V missed three of our five marks. Its reaction enthalpies are off by 7 kJ/mol on average (8%) in 27 cases with no transition metal, which passed, and by 20 (24%) in 14 with one, which missed. Its 16 rates of abstraction are off threefold on average, which passed. Its 12 other rates are off twentyfold, and their changes between like cases by 106%, which missed. The worst are its only two of transition metals: Ti(NMe2)4 with NH3 is ten million times too slow, for no known reason, and Fe(CO)4 with H2, which changes spin, 20,000 times too fast. Its 20 activation energies are off by 7 kJ/mol (42%), which missed. In that order CCSD(T), which lacks that Ti case, is off by 6%, 16%, elevenfold, eightfold and 21%. Four more cases have no calculated rate. Nearly all the rates are of silanes and germanes, and none is of Mo, W, Ru, Rh or Ir, nor of an exchange between centres, a silylation, an addition to an oxo or a transfer of O.", "In 47 random cases with a rate, most of them small, a separate search from other random starts gave one over ten times higher in 1 (2%), by 300,000 times, and over ten times lower in 2.", "DFT refines only the potential's lowest saddle for a stage, unless that fails. "], "molecules": {"Ni(acac)2": {"spin": "triplet", "other_spins_over_it_kJ_mol": {"singlet": {"ωB97M-V": 2.5, "PW6B95-D3(BJ)": -3.7, "PBE0-D3(BJ)": 3.9, "r²SCAN-D4": -16.6}}, "reacting_bonds": ["Ni–O 1.93 Å, order 0.53; summed over that group's 2 donor atoms, 1.03"], "charges_e": ["Ni +0.42"], "dipole_D": 0.79, "symmetry_number": 2}, "CH3CH(CH3)OH": {"spin": "singlet", "reacting_bonds": ["H–O 0.96 Å, order 0.98"], "dipole_D": 1.7, "symmetry_number": 1}, "Ni(CH3CH(CH3)O)(acac)": {"spin": "triplet", "other_spins_over_it_kJ_mol": {"singlet, as one determinant that mixes spins (⟨S²⟩ is 0.74 in ωB97M-V), so the pure spin's gap can be twice this": {"ωB97M-V": 37.0, "PW6B95-D3(BJ)": 30.0, "PBE0-D3(BJ)": 32.5, "r²SCAN-D4": 26.0}}, "reacting_bonds": ["Ni–O 1.75 Å, order 1.00"], "charges_e": ["Ni +0.42"], "dipole_D": 3.74, "symmetry_number": 1}, "Hacac": {"spin": "singlet", "reacting_bonds": ["H–O 1.01 Å, order 0.86"], "dipole_D": 3.23, "symmetry_number": 1}}, "reaction_enthalpy_at_298_K_kJ_mol": {"ωB97M-V": 103.1, "PW6B95-D3(BJ)": 98.9, "PBE0-D3(BJ)": 96.8, "r²SCAN-D4": 93.7, "range": "9.4 kJ/mol, 10% of their mean size", "signs": "agree"}, "of_which_zero_point_kJ_mol": 0.6, "reaction_entropy_at_298_K_J_mol_K": 10.6, "ωB97M-V_reaction_free_energy_at_1_bar_kJ_mol": {"100 °C": 99.3, "200 °C": 98.5, "300 °C": 97.9, "400 °C": 97.4}, "paths": [{"whole_spin": "triplet", "tries": 76, "path": "The lowest found. A lower one may exist.", "stages": [{"no_barrier": "On the potential the free products can fall together into the reactants' complex with no barrier. ωB97X-D3(BJ) single points at 19 places on that approach, from +5 to -154 kJ/mol over those molecules in their lowest spins, show none over 4 kJ/mol, though one between two of them wouldn't show, and that functional and basis tend to bind more than ωB97M-V does."}]}], "rates": {"no_saddle": "The methods enter only by the reaction's free energy, so their agreement says nothing of the rate's error.", "°C": [100, 200, 300, 400], "log10_rate_constant_cm3_per_molecule_and_s": {"ωB97M-V": [-23.5, -20.4, -18.4, -17.0], "PW6B95-D3(BJ)": [-22.9, -19.9, -18.0, -16.7], "PBE0-D3(BJ)": [-22.6, -19.7, -17.8, -16.5], "r²SCAN-D4": [-22.2, -19.4, -17.5, -16.3], "range": [1.3, 1.0, 0.9, 0.7]}, "ωB97M-V_log10_chance_per_collision": [-14.0, -11.0, -9.0, -7.6], "ωB97M-V_limited_at_300_°C_by": "the products' parting, so this is only a ceiling, and the need to line up can make the real rate far lower"}, "doubts": ["Some of these results are doubtful; see the notes after them."], "notes_on_the_results": {"doubts": ["Ni(acac)2 is lower as a singlet in PW6B95-D3(BJ) (4 kJ/mol) and r²SCAN-D4 (17 kJ/mol), but every method's values are for the triplet."]}, "run_times": ["search over shapes, conformers and spins, with the learned potential OrbMol-v2, 2 runs (26 to 29 atoms): 168 to 203 s each on 16 vCPUs (AMD EPYC).", "ωB97X-D3(BJ) relaxations and vibrations, and single points in four functionals, in PySCF, 2 runs (26 to 29 atoms): 9,149 to 9,470 s each on 16 vCPUs (AMD EPYC, Intel Xeon).", "search over shapes, conformers and spins, with the learned potential OrbMol-v2, 2 runs (12 to 15 atoms): 19 to 67 s each on 4 vCPUs (AMD EPYC).", "ωB97X-D3(BJ) relaxations and vibrations, and single points in four functionals, in PySCF (12 atoms): 201 s on 4 vCPUs (AMD EPYC).", "ωB97X-D3(BJ) relaxations and vibrations, and single points in four functionals, in PySCF (15 atoms): 399 s on 8 vCPUs (AMD EPYC).", "search for a reaction's path, with the learned potential OrbMol-v2 (41 atoms): 3,845 s on 16 vCPUs (AMD EPYC).", "ωB97X-D3(BJ) single points along a path, in PySCF (41 atoms): 9,154 s on 32 vCPUs (AMD EPYC).", "ωB97X-D3(BJ) relaxation of a complex, its vibrations, and single points in four functionals, in PySCF (41 atoms): 17,390 s on 32 vCPUs (AMD EPYC).", "ωB97X-V relaxation of a complex, its vibrations, and single points in four functionals, in PySCF (41 atoms): 29,726 s on 32 vCPUs (AMD EPYC)."]}